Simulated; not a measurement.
{"formula": "Y12Ru3In2", "space_group": "I4/mmm", "property": "plasma frequency and Fermi velocity", "method": {"name": "r²SCAN", "program": "The DFT code and BoltzTraP2 26.3.1", "known_error": "In our tests on 28 metals, its plasma frequencies missed the measured ones by 13% in the median and were mostly too high, most of all in the magnets Fe and FeSn, at 1.7 and 2.6 times the measured."}, "notes": ["BoltzTraP2 interpolated the bands from 834 irreducible k-points. The sums over the Fermi surface are at 300 K, without spin–orbit coupling. The plasma frequency is Drude's, unscreened. All electrons are taken to have one mean free path λ, which isn't calculated. Correlations that make electrons heavier are left out.", "These are the figures of the magnetic order that is given, and can change much with that order."], "caution": "The crystal's structure or ground state is in some doubt; see the notes after the results.", "structure": {"cell": {"a": 9.742, "c": 9.854}, "sites": [["Y", "8h", 0.318, 0.318, 0], ["Y", "16n", 0, 0.2423, 0.1842], ["Ru", "2a", 0, 0, 0], ["Ru", "4e", 0, 0, 0.3446], ["In", "4c", 0, 0.5, 0]], "relaxed_in": "r²SCAN", "starting_structure": "a guess, made by putting other elements into another crystal's structure, and relaxing or resizing it with learned potentials"}, "values": {"plasma_frequency_eV": 2.09, "rms_fermi_velocity_1e5_m_per_s": 2.43, "resistivity_times_mean_free_path_1e-16_ohm_m2": 32.1, "lowest_plasma_frequency_eV": 1.93, "highest_plasma_frequency_eV": 2.39, "resistivity_times_mean_free_path_along_best_axis_1e-16_ohm_m2": 25.9, "resistivity_times_mean_free_path_along_worst_axis_1e-16_ohm_m2": 36.4, "spin_polarisation_of_current_percent": -28}, "ground_state": {"method": "r²SCAN", "program": "dft", "energy_above_hull_meV_per_atom": 8, "magnetic_order": "ferromagnetic", "kind_of_order_is_decided_in_this_method": false}, "notes_on_the_results": {"notes": ["The plasma frequency is 1.93 eV in the ab plane and 2.39 along c, with a root mean square of 2.09.", "The resistivity times λ is 36.4 × 10⁻¹⁶ Ω m² in the ab plane and 25.9 along c, with a harmonic mean of 32.1.", "The mean plasma frequency is 1.26 eV for the majority spin and 1.67 eV for the minority spin, which add in squares. In these sums the two spins have 0.46 and 0.32 states per eV and atom, with root-mean-square velocities of 1.90 and 3.03 × 10⁵ m/s. With one relaxation time, the current's spin polarisation is 28%, in favour of the minority spin.", "The remaining notes are on the crystal's structure and ground state.", "The magnetic order is undecided, since the lowest states are too close to rank with confidence. DFT often gives a metal weak moments that the real one lacks, so this one's may not be real."]}, "run_times": {"this_property": ["r²SCAN single point with band energies, 10 runs (17 atoms, 192 k-points, spin-polarised): from 28 s (bands at 27 k-points) to 2.2 min (bands at 320 k-points) on 16 vCPUs (AMD EPYC), summing to 14 min.", "BoltzTraP2, band interpolation and Boltzmann transport, 5 runs (17 atoms, 18 bands): from 4 s (27 irreducible k-points) to 10 s (834 irreducible k-points) on 4 vCPUs (AMD EPYC), summing to 27 s.", "Together these used 3.9 vCPU-hours."]}}